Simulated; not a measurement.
{"formula": "Fr2InGaI6", "space_group": "Fm-3m", "property": "effective masses", "method": {"name": "r²SCAN+rVV10 without spin–orbit coupling or phonons, as the bare bands' conductivity masses, averaged over each edge's carriers at 300 K", "program": "The DFT code and BoltzTraP2 26.3.1"}, "notes": ["The distance to the next band is the least at one k-point, among the states within 0.1 eV of the edge.", "The remaining notes are on the crystal's structure and ground state.", "Nearly all the compounds of Fr from which the hull is built are copies of like elements' compounds, so a missing competing phase is likelier than usual."], "caution": "Some of these results are doubtful; see the notes after them.", "values": {"electron_mass_mₑ": 0.19, "electron_density_of_states_mass_mₑ": 0.49, "effective_density_of_conduction_states_at_300_K_per_cm3": 8.7e+18, "conduction_bottom_at": "L", "distance_to_the_next_conduction_band_eV": 3.95, "hole_mass_mₑ": 0.42, "hole_density_of_states_mass_mₑ": 3.3, "effective_density_of_valence_states_at_300_K_per_cm3": 1.5e+20, "valence_top_at": "W", "distance_to_the_next_valence_band_eV": 0.94}, "structure": {"cell": {"a": 11.958}, "sites": [["Fr", "8c", 0.25, 0.25, 0.25], ["In", "4a", 0, 0, 0], ["Ga", "4b", 0.5, 0.5, 0.5], ["I", "24e", 0.2454, 0, 0]], "relaxed_in": "r²SCAN+rVV10", "starting_structure": "a guess, made by putting other elements into another crystal's structure, with its cell estimated from like compounds, by learned potentials and a fit to DFT's volumes"}, "ground_state": {"method": "r²SCAN+rVV10", "program": "dft", "energy_above_hull_meV_per_atom": 42, "magnetic_order": "none"}, "notes_on_the_results": {"notes": ["HSE06 puts the valence top at X, so the holes' masses may differ from these.", "The gap of these bands, 0.22 eV, is well under HSE06's with spin–orbit coupling, 0.43, so a light band's mass is probably too light.", "The remaining notes are on the crystal's structure and ground state.", "In r²SCAN+rVV10, a gap as narrow as this crystal's is often half the real one, or less."], "on_the_method": {"known_error": "These bands' gap is far from HSE06's, which our tests don't cover, and a light band's mass can then be off by a factor of two or more."}}, "run_times": {"this_property": ["r²SCAN+rVV10 single point with band energies (10 atoms, 4×4×4 k-mesh, bands at 10 k-points): 66 s on 4 vCPUs (Intel Xeon).", "r²SCAN+rVV10 single point with band energies, 5 runs (10 atoms, 4×4×4 k-mesh): from 21 s (bands at 115 k-points) to 88 s (bands at 320 k-points) on 16 vCPUs (Intel Xeon), summing to 4.8 min.", "BoltzTraP2, band interpolation and Boltzmann transport (10 atoms, 2 bands, 407 irreducible k-points): 5 s on 4 vCPUs (Intel Xeon).", "Together these used 81 vCPU-minutes."]}}